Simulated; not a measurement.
{"subject": "Segregation of Al to the Σ5 (001) twist boundary of Ir (fcc)", "series": ["Guests at the Σ5 (001) twist boundary of Ir (fcc), in which the guest changes", "Al at the grain boundaries of Ir (fcc), in which the boundary changes", "Al at the Σ5 (001) twist boundary of fcc metals, in which the host changes"], "method": "Plane-wave PAW r²SCAN, at a cutoff of 570 eV, with no spin–orbit coupling, zero-point energy or entropy. The periodic cell has 140 sites and one guest for every 0.74 nm² of the boundary, 8.6 Å from its images. Its size is fixed, and its second boundary, whose atoms are held, is 13.7 Å away. The learned potential PET-MAD proposed forms at the boundary from 35 starts. r²SCAN relaxed 10 of those forms, mostly the likeliest to be lowest. The perfect crystal, in a cell of 108 sites, was searched likewise. The starts had the guest both on sites and in holes, and an atom that it replaces goes to the perfect crystal. The boundary has more symmetry than the whole cell, so some of the forms that were relaxed may be near copies. Only the lowest of any that match is listed. A guest beside a vacancy wasn't tried, and a large one may lie lower there. Relaxations ran to 0.015 eV/Å, looser than the program's default, on 5 k-points with a Gaussian smearing of 0.25 eV. Each energy is a single point on 28 k-points, at a smearing of 0.15 eV, with a search for lower electronic states, extrapolated to no smearing. In those the program solves a few k-points and interpolates to the rest, which isn't its default, and the search's trials take a coarser mesh. The other cells' meshes are about as dense. The other methods are such single points on r²SCAN's lowest structures, scaled to their own volume of Ir: PBEsol (330 eV, lengths × 0.9959) and RPBE (330 eV, lengths × 1.011). Neighbours are an element's atoms up to 1.25 times as far as its nearest. A segregation energy is a form's energy less that of the guest's lowest form in the perfect crystal, so a negative one means that the boundary binds it. Whether the guest would dissolve or precipitate isn't tested.", "known_errors": "In our tests on 14 cases in metals, twice the area moved the lowest segregation energy by 0.04 eV on average (6% of the mean size, and at most 0.20 eV), and the change in the work of separation by 0.05 eV on average (5% of the mean size, and at most 0.39 eV). Harder searches on other potentials found a form over 0.05 eV lower, in the bulk or at the boundary, in none of 40 random cases, and on the faces in 1 of 40.", "lab_check": "This sort missed its lab check, of segregation energies in metals. Differences between guests' enthalpies in one metal were off by 0.43 eV, or 139% of their measured size. The median of three of our higher-energy boundaries stood for a polycrystal. Ours is the lowest site's energy at 0 K, while a measurement is made hot, and averages over many sites.", "clean_boundary": {"method": "r²SCAN", "crystal": "fcc", "sigma": 5, "disorientation_deg": 36.87, "energy_J_m2": 1.34, "excess_volume_A": 0.26, "work_of_separation_J_m2": 4.97, "roomiest_hole_radius_A": 2.02, "roomiest_hole_radius_in_the_bulk_A": 1.92, "repeat_in_coincidence_cells": 1, "found_by": "A search of 1,067 trials on interatomic potentials, ranked by the learned PET-MAD, varied the grains' slide, the boundary's number of atoms and its repeat, at the crystal's composition. r²SCAN relaxed the lowest candidates, and this is the lowest of those that ended soundly, or the simplest that ties with it."}, "in_the_perfect_crystal": [{"form": "in place of Ir", "r²SCAN": {"site_without_the_guest": {"neighbours": "12 Ir at a mean 2.72 Å", "Voronoi_volume_A3": 14.2}, "guest_to_neighbours_A": {"Ir": [2.71, 2.71, 2.71, 2.71, 2.71, 2.71, 2.71, 2.71, 2.71, 2.71, 2.71, 2.71]}, "guest_Voronoi_volume_A3": 14.1, "largest_move_of_the_host_A": 0.01, "guest_Bader_charge_e": 2.32}}], "at_the_boundary": [{"form": "in place of Ir, 1.2 Å from the plane", "r²SCAN": {"site_without_the_guest": {"neighbours": "10 Ir at a mean 2.68 Å", "Voronoi_volume_A3": 15.0}, "guest_to_neighbours_A": {"Ir": [2.47, 2.65, 2.65, 2.66, 2.69, 2.69, 2.69, 2.7, 2.77, 2.77]}, "guest_Voronoi_volume_A3": 14.9, "largest_move_of_the_host_A": 0.05, "guest_Bader_charge_e": 2.25, "segregation_energy_eV": -0.2}}, {"form": "in place of Ir, 0.9 Å from the plane (the roomiest site)", "r²SCAN": {"site_without_the_guest": {"neighbours": "12 Ir at a mean 2.80 Å", "Voronoi_volume_A3": 15.9}, "guest_to_neighbours_A": {"Ir": [2.76, 2.76, 2.76, 2.76, 2.78, 2.78, 2.78, 2.79, 2.85, 2.85, 2.85, 2.86]}, "guest_Voronoi_volume_A3": 15.9, "largest_move_of_the_host_A": 0.02, "guest_Bader_charge_e": 2.19, "segregation_energy_eV": -0.04}}, {"form": "in place of Ir, 3.0 Å from the plane (the tightest site)", "r²SCAN": {"site_without_the_guest": {"neighbours": "12 Ir at a mean 2.70 Å", "Voronoi_volume_A3": 13.9}, "guest_to_neighbours_A": {"Ir": [2.66, 2.66, 2.66, 2.66, 2.69, 2.69, 2.69, 2.69, 2.72, 2.72, 2.72, 2.72]}, "guest_Voronoi_volume_A3": 13.8, "largest_move_of_the_host_A": 0.03, "guest_Bader_charge_e": 2.32, "segregation_energy_eV": -0.01}}], "lowest_form": {"segregation_energy_eV": {"r²SCAN": -0.2, "PBEsol": -0.25, "RPBE": -0.21}, "agreement": "The methods agree on the sign. In r²SCAN, PBEsol and RPBE the boundary binds the guest. They span 0.05 eV, or 20% of the largest."}, "cohesion": {"method": "The cell is parted at the weakest cut that was found for the clean boundary (others may be as weak) by 13 Å of vacuum, with a dipole correction, and relaxed. The change in the work of separation is the guest's energy on the faces less that in its lowest form at the boundary (Rice and Wang's measure), so a positive one strengthens it and a negative one embrittles it. This is ideal brittle parting, with no plasticity, and it matters only as far as the guest gathers there. r²SCAN relaxed 3 of the potential's forms on the faces.", "lab_check": "This sort passed its lab check, of the sign of a guest's effect on cohesion in metals. Most of those measurements are loose, and the size of the change is unchecked.", "with_the_guest_in_its_lowest_form_on_or_just_under_either_face": {"form": "added, 1.6 Å beyond the outermost plane of a face", "r²SCAN": {"guest_to_neighbours_A": {"Ir": [2.48, 2.48, 2.48, 2.48]}, "largest_move_of_the_host_A": 0.06, "guest_Bader_charge_e": 1.67, "change_in_work_function_eV": -0.61, "segregation_energy_eV": -0.57}, "change_in_work_of_separation_eV_per_guest": {"r²SCAN": -0.37, "PBEsol": -0.38, "RPBE": -0.18}, "at_this_coverage": {"r²SCAN": {"J_m2": -0.08, "percent_of_the_clean_work": -1.6}}, "agreement": "The methods agree on the sign. In r²SCAN, PBEsol and RPBE it lowers the work of separation of the boundary. They span 0.20 eV, or 53% of the largest."}, "with_the_guest_left_where_that_cut_finds_it": {"form": "in place of Ir, in the outermost plane of a face", "r²SCAN": {"site_without_the_guest": {"neighbours": "8 Ir at a mean 2.68 Å"}, "guest_to_neighbours_A": {"Ir": [2.71, 2.72, 2.72, 2.72, 2.72, 2.72, 2.73, 2.73]}, "largest_move_of_the_host_A": 0.02, "guest_Bader_charge_e": 1.79, "change_in_work_function_eV": -0.15, "segregation_energy_eV": -0.28}, "change_in_work_of_separation_eV_per_guest": {"r²SCAN": -0.08, "PBEsol": -0.16, "RPBE": -0.02}, "at_this_coverage": {"r²SCAN": {"J_m2": -0.02, "percent_of_the_clean_work": -0.3}}, "agreement": "In r²SCAN and PBEsol it lowers the work of this parting, which isn't the easiest. In RPBE the value is within 0.05 eV of zero. They span 0.14 eV, or 88% of the largest."}}, "structure": {"about": "The lowest form at the boundary, relaxed in r²SCAN, in Å, from the guest outwards. The boundary is normal to z.", "cell": [[6.079, 6.079, 0.0], [-6.079, 6.079, 0.0], [-1.223, -2.433, 27.438]], "atoms": "Al 0.00 0.00 0.00; Ir 0.69 0.64 -2.28; Ir 0.64 -1.80 1.83; Ir -0.55 1.84 1.83; Ir -1.78 -0.57 1.89; Ir -1.21 -2.40 0.01; Ir 1.86 0.64 1.84; Ir -1.73 -0.57 -1.98; Ir -2.40 1.23 0.02; Ir 2.51 -1.16 0.00; Ir 1.25 2.46 -0.25; Ir 1.86 -1.82 -2.32; Ir -3.58 -1.15 0.01; Ir 0.05 0.03 3.78; Ir 1.23 -3.59 -0.26; Ir -0.53 -3.02 -2.32; Ir -0.54 3.04 -2.31; Ir -1.18 3.68 0.02; Ir 3.69 1.21 0.03; Ir -3.00 1.85 -2.32; Ir 3.08 1.87 -2.31; Ir 0.04 -1.19 -4.14; Ir -1.16 1.22 -4.13; Ir -1.17 -2.41 3.78; Ir -0.56 -4.22 1.84; Ir -3.02 -3.01 1.84; Ir -2.38 1.26 3.78; Ir -4.21 0.66 1.85; Ir 2.46 -1.18 3.78; Ir 3.07 -3.00 1.84; Ir 1.25 2.46 3.78; Ir 0.65 4.27 1.85; Ir 4.30 -0.59 1.90; Ir 4.32 -0.58 -2.03; Ir 2.51 0.02 -4.14; Ir 1.28 2.46 -4.18; Ir 1.87 4.26 -2.31; Ir -2.37 -2.39 -4.14; Ir -3.62 -1.19 3.79; Ir 1.26 -3.63 3.78; Ir -1.18 3.68 3.80; Ir 3.70 1.26 3.79; Ir -3.58 0.02 -4.15; Ir 1.28 -3.62 -4.19; Ir -5.39 0.65 -2.31; Ir -1.78 -0.58 5.71; Ir 0.65 -1.79 5.71; Ir -0.57 1.85 5.71; Ir -2.37 3.68 -4.14; Ir 1.87 0.65 5.70; Ir -6.06 0.02 0.02; Ir 0.66 0.62 -6.08; Ir -1.77 -0.58 -6.08; Ir 0.04 4.89 -4.14; Ir 4.92 1.23 -4.14; Ir 1.88 -1.79 -6.08; Ir -0.56 -3.02 -6.08; Ir -0.56 3.06 -6.08; Ir -2.97 1.85 -6.08; Ir 3.11 1.85 -6.08; Ir -3.00 -3.00 5.70; Ir -4.21 0.65 5.70; Ir -0.58 -4.24 5.70; Ir 0.06 -6.05 3.80; Ir 3.08 -3.00 5.71; Ir 0.66 4.29 5.71; Ir 4.30 -0.60 5.71; Ir 4.31 -0.58 -6.08; Ir 0.04 0.03 7.64; Ir 1.88 4.29 -6.08; Ir -1.16 -2.41 7.63; Ir -2.39 1.24 7.63; Ir 0.05 -1.20 -8.00; Ir 1.25 2.46 7.62; Ir 2.48 -1.18 7.63; Ir -5.41 0.62 -6.08; Ir -1.15 1.24 -8.00; Ir 2.49 0.04 -8.00; Ir 1.27 2.46 -8.00; Ir -3.60 -1.17 7.63; Ir 1.25 -3.61 7.63; Ir -1.16 3.67 7.63; Ir 3.69 1.23 7.63; Ir -2.39 -2.41 -8.00; Ir -3.59 0.04 -8.00; Ir 1.27 -3.62 -8.00; Ir -2.39 3.68 -8.00; Ir 0.05 4.87 -8.00; Ir 4.94 1.24 -8.00; Ir 0.05 -6.05 7.64; Ir -1.77 -0.58 9.57; Ir 0.65 -1.79 9.57; Ir -0.56 1.84 9.57; Ir 1.86 0.63 9.57; Ir 0.67 0.62 -9.93; Ir -1.77 -0.58 -9.92; Ir 1.88 -1.79 -9.93; Ir -0.56 -3.02 -9.92; Ir -0.57 3.06 -9.93; Ir -3.00 -3.01 9.53; Ir 3.08 -3.01 9.53; Ir -0.56 -4.24 9.57; Ir -4.22 0.64 9.57; Ir 4.31 -0.58 9.57; Ir -2.97 1.85 -9.93; Ir 3.11 1.85 -9.93; Ir 4.31 -0.58 -9.93; Ir 1.88 4.29 -9.93; Ir -5.42 -1.79 9.57; Ir 0.05 0.03 11.70; Ir -1.19 -2.42 11.40; Ir -2.39 1.26 11.40; Ir 2.49 -1.20 11.40; Ir 1.28 2.47 11.40; Ir 0.04 -1.19 -11.87; Ir -1.17 1.23 -11.87; Ir 0.66 6.70 -9.93; Ir -3.59 -1.21 11.40; Ir 1.28 -3.61 11.40; Ir -1.19 3.66 11.40; Ir 2.50 0.02 -11.87; Ir 1.27 2.46 -11.83; Ir -3.58 0.03 -11.87; Ir 1.27 -3.62 -11.83; Ir -2.39 -4.82 11.40; Ir -2.38 3.69 -11.87; Ir 0.04 4.89 -11.87; Ir 4.91 1.23 -11.87; Ir 3.70 3.69 -11.87; Ir 0.05 -6.05 11.70; Ir 0.67 0.65 -13.70; Ir 1.86 -1.81 -13.70; Ir -0.54 -3.03 -13.70; Ir -0.54 3.05 -13.70; Ir -3.00 -3.01 13.43; Ir 3.08 -3.01 13.43; Ir -3.00 1.86 -13.70; Ir 3.08 1.86 -13.70; Ir 1.86 4.27 -13.70; Ir 0.67 6.73 -13.70"}, "run_times": ["relaxations with the learned potential PET-MAD, which propose the guest's sites, 3 runs (108 to 140 atoms): 101 to 127 s each on 16 vCPUs (AMD EPYC, Intel Xeon).", "r²SCAN relaxation, 3 runs (108 to 109 atoms): 135 to 451 s each on 8 vCPUs (AMD EPYC).", "r²SCAN single point, with a search for lower electronic states, in the DFT code, 10 runs (108 to 140 atoms): 302 to 4,036 s each on 16 vCPUs (AMD EPYC, Intel Xeon).", "PBEsol stresses of the perfect crystal, for its lattice, in the DFT code (1 atoms): 5 s on 16 vCPUs (AMD EPYC).", "PBEsol single point, with a search for lower electronic states, in the DFT code, 2 runs (108 atoms): 139 to 180 s each on 8 vCPUs (AMD EPYC).", "RPBE stresses of the perfect crystal, for its lattice, in the DFT code (1 atoms): 5 s on 16 vCPUs (AMD EPYC).", "RPBE single point, with a search for lower electronic states, in the DFT code, 2 runs (108 atoms): 145 to 211 s each on 8 vCPUs (AMD EPYC).", "r²SCAN relaxation, 2 runs (140 atoms): 12 to 15 s each on one H200.", "r²SCAN relaxation, 15 runs (140 to 141 atoms): 185 to 1,167 s each on 16 vCPUs (AMD EPYC, Intel Xeon).", "r²SCAN single point, with a search for lower electronic states, in the DFT code, 2 runs (140 atoms): 56 to 82 s each on one H200.", "PBEsol single point, with a search for lower electronic states, in the DFT code, 3 runs (140 to 141 atoms): 369 to 1,769 s each on 16 vCPUs (AMD EPYC, Intel Xeon).", "PBEsol single point, with a search for lower electronic states, in the DFT code, 2 runs (140 atoms): 26 to 29 s each on one H200.", "RPBE single point, with a search for lower electronic states, in the DFT code, 3 runs (140 to 141 atoms): 644 to 1,423 s each on 16 vCPUs (AMD EPYC, Intel Xeon).", "RPBE single point, with a search for lower electronic states, in the DFT code, 2 runs (140 atoms): 28 to 33 s each on one H200.", "r²SCAN single point, with a search for lower electronic states, in the DFT code, in which at least one calculation stopped for want of memory, 2 runs: 255 to 455 s each on 16 vCPUs (Intel Xeon).", "r²SCAN single point, with a search for lower electronic states, in the DFT code, 2 runs (140 to 141 atoms): 1,176 to 1,314 s each on 32 vCPUs (AMD EPYC)."]}